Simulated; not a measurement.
{"material": "P6₃/mmc WS₂(0001) on R-3 MgPSe₃(0001)", "family": "junctions of semiconductors and insulators", "design": {"substrate": "MgPSe3", "film": "WS2", "fit": 1}, "method": "One abrupt interface between two stoichiometric slabs in vacuum, at 0 K, with the film strained to the substrate. Indices are on the axes of each space group's standard setting. Each crystal was relaxed beforehand in r²SCAN+rVV10 in VASP. The learned potential PET-MAD ranked its faces and endings, and with D3 chose the arrangement, and but for magnetic metals and some other magnets set the film's thinning and inner displacements and each slab's far face, which DFT holds as they are. r²SCAN+rVV10 in our DFT code (PAW, 480 eV, dipole correction) relaxed up to 6 Å on each side of the interface, and the same atoms of each slab alone, for up to three pairs of endings. The values are those of the pair with the highest work of separation less the cost of its two cuts, which is the potential's less what the bare slabs gain in DFT. Band edges are those of the unstrained bulk crystals in HSE06, plus any spin–orbit shift from r²SCAN in VASP, lined up by the atoms' potentials in each slab's middle, and followed to the interface along any field there.", "check_against_measurements": {"summary": "The valence offsets were compared with published measurements on 103 pairs, whatever face was measured, and the conduction offsets on 40, many of them derived from measured gaps. They were 0.91 and 0.93 eV off (root mean square). Half of the valence offsets were within 0.38 eV, but 19 missed by over 1 eV, and the worst by 3.9 eV. Sorted afterwards, those with a face that is said to be made neutral by a partly filled plane, or with a warning of a field, did no better than predicting no change, and those with a gap of over 6 eV were about 1.2 eV off. The work and the dipole are unchecked. About a fifth of the library was added after this comparison: most of its magnets, ordered alloys and semimetals, every crystal of over 24 atoms, and those with Pr, Nd or a noble gas.", "properties": {"valence offset": {"bar": "missed, with a mean error in a change of 0.92 eV, against a bar of 0.35 and 1.76 for predicting no change", "least_change_taken_as_resolved": "0.95 eV"}, "conduction offset": {"bar": "missed, with a mean error in a change of 0.70 eV, against a bar of 0.35 and 1.42 for predicting no change", "least_change_taken_as_resolved": "0.95 eV"}}}, "known_limit": "Our DFT code often warns that a k-mesh, which is shifted off Γ, lacks the crystal's symmetry. For 107 bulk crystals with that warning, the HSE06 gaps were within 0.1 eV of VASP's. Its effect on the slabs is untested.", "warnings": ["Nothing tests how far the two crystals would react in time, or whether this interface could be grown. Other faces, endings or oxygen contents can give very different values."], "caution": "Some of these results are doubtful; see the notes after them.", "substrate": {"formula": "MgPSe3", "space_group": "R-3", "lattice_lengths_A": [6.392, 6.392, 20.19], "face": "(0001)", "cells_in_the_ending": 1, "outer_planes_before_relaxing": "Se₃, P at 0.6 Å, Mg₂ at 1.7 Å, P at 2.8 Å", "on_the_relaxed_bare_face": "each element's outermost atom lies at a depth of 0.0 Å for Se, 0.6 Å for P and 1.7 Å for Mg", "hse06_gap_eV": 3.0, "r2scan_rvv10_gap_without_spin_orbit_coupling_eV": 2.45, "spin_orbit_coupling_included": true, "bare_ionisation_energy_eV": 6.61, "bare_electron_affinity_eV": 3.61}, "film": {"formula": "WS2", "space_group": "P6_3/mmc", "lattice_lengths_A": [3.167, 3.167, 12.419], "face": "(0001)", "cells_in_the_ending": 1, "outer_planes_before_relaxing": "S, W at 1.6 Å", "on_the_relaxed_bare_face": "each element's outermost atom lies at a depth of 0.0 Å for S and 1.6 Å for W", "note": "The lattice lengths are the unstrained crystal's, and the bare levels the strained film's.", "hse06_gap_eV": 1.5, "r2scan_rvv10_gap_without_spin_orbit_coupling_eV": 1.11, "spin_orbit_coupling_included": true, "bare_ionisation_energy_eV": 5.5, "bare_electron_affinity_eV": 4.0}, "fit": "4 cells of WS₂(0001) on 1 of MgPSe₃(0001), with [1-210] along [1-210], in 35.4 Å² and 78 atoms; the film is strained by +0.9% and +0.9% in the plane and +0.0% along its normal", "values": {"valence_offset_eV": 1.14, "conduction_offset_eV": -0.36, "work_of_separation_J_per_m2": 0.28, "shortest_distance_across_A": 3.53, "interface_dipole_eV": 0.03, "alignment": "straddling (type I), with the lower conduction edge in WS₂ and the higher valence edge in WS₂"}, "standard_errors": {}, "definitions": {"valence_offset_eV": "The film's valence edge less the substrate's.", "conduction_offset_eV": "The film's conduction edge less the substrate's.", "work_of_separation_J_per_m2": "The energy to part the interface into two relaxed slabs, with the film still strained.", "shortest_distance_across_A": "The shortest distance between an atom of the substrate and one of the film.", "interface_dipole_eV": "How far joining raises the film's levels against the substrate's, from where a common vacuum level puts them."}, "search": ["the learned potential PET-MAD, with D3's dispersion, relaxed 32 placings, and has a work of separation of 0.32 J/m² for this one", "MgPSe₃ ends, before relaxing and in one cell of its face, in Se₃, P at 0.6 Å, Mg₂ at 1.7 Å, P at 2.8 Å", "WS₂ ends, before relaxing and in one cell of its face, in S, W at 1.6 Å"], "other_endings": [], "bonding": "shortest distance across 3.53 Å (S–Se, the film's atom first); contacts within 1.17 times their covalent radii and 0.7 Å of both atoms' shortest: none", "structure": {"cell_A": [[6.392, 0.0, 0.0], [-3.196, 5.535, 0.0], [0.0, 0.0, 56.0]], "symbols": "Se Se Se P Mg Mg P Se Se Se Se Se Se P Mg Mg P Se Se Se Se Se Se P Mg Mg P Se Se Se S W S S W S S W S S W S S W S S W S S W S S W S S W S S W S S W S S W S S W S S W S S W S S W S", "substrate_atoms": 30, "positions_from_the_learned_potential_A": [[4.24, 3.67, 7.12], [4.25, 0.02, 7.12], [1.08, 1.84, 7.12], [3.19, 1.84, 7.73], [-0.0, 3.69, 8.83], [6.39, 0.0, 8.85], [3.2, 1.85, 9.94], [2.15, 0.02, 10.55], [2.13, 3.67, 10.54], [5.3, 1.86, 10.55], [1.04, 1.84, 13.83], [-2.12, 3.72, 13.83], [1.09, 5.51, 13.83], [0.0, 0.0, 14.44], [3.2, 1.85, 15.52], [0.0, 3.69, 15.57], [3.2, 5.54, 16.65], [2.16, 3.7, 17.26], [5.32, 1.82, 17.26], [2.11, 0.02, 17.26], [4.26, 0.01, 20.54], [1.07, 1.88, 20.55], [-2.1, 3.7, 20.55], [0.01, 3.71, 21.14], [0.01, 0.02, 22.26], [3.2, 1.87, 22.26], [0.01, 3.71, 23.35], [-1.04, 1.89, 23.96], [-1.04, 5.53, 23.96], [2.11, 3.71, 23.97], [1.64, 2.86, 48.88], [1.64, 4.71, 47.32], [1.64, 2.86, 45.77], [1.64, 4.71, 42.72], [1.64, 2.86, 41.16], [1.64, 4.71, 39.61], [1.64, 2.86, 36.5], [1.64, 4.71, 34.95], [1.64, 2.86, 33.4], [3.23, 3.78, 30.4], [3.23, 1.93, 28.85], [3.24, 3.78, 27.3], [0.04, 0.09, 48.88], [0.04, 1.94, 47.32], [0.04, 0.09, 45.77], [0.04, 1.94, 42.72], [0.04, 0.09, 41.16], [0.04, 1.94, 39.61], [0.04, 0.09, 36.5], [0.04, 1.94, 34.95], [0.04, 0.09, 33.4], [1.63, 1.01, 30.4], [-1.56, 4.7, 28.85], [1.63, 1.02, 27.29], [-1.56, 2.86, 48.88], [-1.56, 4.71, 47.32], [-1.56, 2.86, 45.77], [-1.56, 4.71, 42.72], [-1.56, 2.86, 41.16], [-1.56, 4.71, 39.61], [-1.56, 2.86, 36.5], [-1.56, 4.71, 34.95], [-1.56, 2.86, 33.4], [0.04, 3.78, 30.4], [0.03, 1.93, 28.85], [0.04, 3.78, 27.29], [3.24, 0.09, 48.88], [3.24, 1.94, 47.32], [3.24, 0.09, 45.77], [3.24, 1.94, 42.72], [3.24, 0.09, 41.16], [3.24, 1.94, 39.61], [3.23, 0.09, 36.5], [3.23, 1.94, 34.95], [3.23, 0.09, 33.4], [4.83, 1.01, 30.4], [1.63, 4.7, 28.85], [4.83, 1.0, 27.3]], "relaxed_positions_A": [[4.24, 3.67, 7.12], [4.25, 0.02, 7.12], [1.08, 1.84, 7.12], [3.19, 1.84, 7.73], [-0.0, 3.69, 8.83], [6.39, 0.0, 8.85], [3.2, 1.85, 9.94], [2.15, 0.02, 10.55], [2.13, 3.67, 10.54], [5.3, 1.86, 10.55], [1.04, 1.84, 13.83], [-2.12, 3.72, 13.83], [1.09, 5.51, 13.83], [0.0, 0.0, 14.44], [3.2, 1.85, 15.52], [0.0, 3.69, 15.57], [3.2, 5.54, 16.65], [2.16, 3.7, 17.26], [5.32, 1.82, 17.26], [2.11, 0.02, 17.26], [4.25, 0.01, 20.52], [1.08, 1.89, 20.53], [-2.1, 3.7, 20.53], [0.01, 3.71, 21.12], [0.01, 0.02, 22.23], [3.2, 1.87, 22.26], [0.01, 3.72, 23.34], [-1.03, 1.89, 23.95], [-1.05, 5.53, 23.95], [2.11, 3.72, 23.95], [1.63, 2.86, 49.08], [1.63, 4.7, 47.53], [1.63, 2.86, 45.97], [1.63, 4.7, 42.92], [1.63, 2.86, 41.37], [1.63, 4.7, 39.81], [1.63, 2.86, 36.71], [1.63, 4.7, 35.15], [1.63, 2.86, 33.6], [3.23, 3.78, 30.43], [3.23, 1.93, 28.88], [3.24, 3.78, 27.32], [0.04, 0.09, 49.08], [0.03, 1.93, 47.53], [0.03, 0.09, 45.97], [0.03, 1.93, 42.92], [0.03, 0.09, 41.37], [0.03, 1.93, 39.81], [0.03, 0.09, 36.71], [0.03, 1.93, 35.15], [0.03, 0.09, 33.6], [1.63, 1.01, 30.43], [-1.56, 4.7, 28.87], [1.63, 1.02, 27.32], [-1.56, 2.86, 49.08], [-1.56, 4.7, 47.53], [-1.56, 2.86, 45.97], [-1.56, 4.7, 42.92], [-1.56, 2.86, 41.37], [-1.56, 4.7, 39.81], [-1.56, 2.86, 36.71], [-1.56, 4.7, 35.15], [-1.56, 2.86, 33.6], [0.03, 3.78, 30.43], [0.03, 1.93, 28.88], [0.03, 3.78, 27.32], [3.23, 0.09, 49.08], [3.23, 1.93, 47.53], [3.23, 0.09, 45.97], [3.23, 1.93, 42.92], [3.23, 0.09, 41.37], [3.23, 1.93, 39.81], [3.23, 0.09, 36.71], [3.23, 1.93, 35.15], [3.23, 0.09, 33.6], [4.82, 1.0, 30.43], [1.63, 4.69, 28.88], [4.82, 1.0, 27.32]], "largest_force_eV_per_A": 0.013}, "notes_on_the_results": {"warnings": ["The joined cell has rearranged, moving an atom of S in WS₂ by 1.9 Å, and another search could end elsewhere.", "Alone, the slab of WS₂ has rearranged, moving an atom of S by 1.8 Å, much as in the joined cell. Its bare levels are that slab's, and the work is measured against it."]}, "run_times": ["structure search with the learned potential PET-MAD and D3 (78 atoms): 319 s on 16 vCPUs (AMD EPYC).", "r²SCAN+rVV10 potentials and edges of a bulk crystal in our DFT code, 2 runs (6 to 10 atoms): 7 s each on 16 vCPUs (AMD EPYC).", "HSE06 band edges of a bulk crystal in our DFT code, 2 runs (6 to 10 atoms): 10 to 19 s each on 16 vCPUs (AMD EPYC, Intel Xeon).", "r²SCAN+rVV10 relaxation of a slab in our DFT code, 3 runs (30 to 78 atoms): 42 to 160 s each on 16 vCPUs (AMD EPYC, Intel Xeon).", "r²SCAN+rVV10 single point of a slab in our DFT code, 3 runs (30 to 78 atoms): 26 to 134 s each on 16 vCPUs (AMD EPYC, Intel Xeon)."]}